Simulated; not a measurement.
{"series": "3 layers of MoS₂, stacked as AbA BcB CaC", "what_changes": "the vertical field", "about": "These values are gathered from the members' own records, and the series may have further members that aren't given here. A pair of members is compared in the methods that have both. The methods disagree on it if two put it in opposite orders, each by more than any stated margin, and it's otherwise too close to tell if one is within that margin. Signs are counted likewise. A percentage is null where the mean size is within the margin. Agreement between methods doesn't show that they're right.", "quantities": [{"quantity": "the gap in the stack, in eV", "methods_and_checks": ["Plane-wave PAW DFT in VASP, for free-standing layers with static nuclei, each in its method's own structure. Any values in HSE06 or the RPA are instead single points on the r²SCAN+rVV10 structures. Each layer's type of structure is assumed, and it may never have been made in that form. A stacking's letters are its planes' sites from the bottom, with capitals for the anions and a space between layers. A step is the electrostatic potential in the vacuum above less that below. The response to a field wasn't checked against measurements. The atoms are held."], "members": [{"member": "−2 V/nm", "r²SCAN+rVV10": 1.017, "rev-vdW-DF2": 1.042, "LDA": 0.946, "HSE06": 1.397}, {"member": "−1 V/nm", "r²SCAN+rVV10": 1.146, "rev-vdW-DF2": 1.075, "LDA": 0.956}, {"member": "−0.4 V/nm", "r²SCAN+rVV10": 1.19, "rev-vdW-DF2": 1.074, "LDA": 0.947}, {"member": "0 V/nm", "r²SCAN+rVV10": 1.145, "rev-vdW-DF2": 1.063, "LDA": 0.936, "HSE06": 1.557}, {"member": "+0.4 V/nm", "r²SCAN+rVV10": 1.096, "rev-vdW-DF2": 1.045, "LDA": 0.92}, {"member": "+1 V/nm", "r²SCAN+rVV10": 1.015, "rev-vdW-DF2": 1.002, "LDA": 0.888}, {"member": "+2 V/nm", "r²SCAN+rVV10": 0.866, "rev-vdW-DF2": 0.877, "LDA": 0.817, "HSE06": 1.259}], "agreement": {"margin": 0.003, "all methods": {"on_each_member's_sign": {"agree": 7, "disagree": 0}, "on_each_pair's_order": {"agree": 15, "disagree": 3, "too_close_to_tell": 3}}, "rev-vdW-DF2 against r²SCAN+rVV10": {"on_each_member's_sign": {"agree": 7, "disagree": 0}, "on_each_pair's_order": {"agree": 17, "disagree": 0, "too_close_to_tell": 4}, "mean_difference": -0.0424, "mean_absolute_difference_as_percent_of_the_mean_size": 4.9, "mean_absolute_difference_in_changes_between_members_as_percent_of_their_mean_size": 49.0}, "LDA against r²SCAN+rVV10": {"on_each_member's_sign": {"agree": 7, "disagree": 0}, "on_each_pair's_order": {"agree": 15, "disagree": 3, "too_close_to_tell": 3}, "mean_difference": -0.152, "mean_absolute_difference_as_percent_of_the_mean_size": 14.2, "mean_absolute_difference_in_changes_between_members_as_percent_of_their_mean_size": 67.6}, "HSE06 against r²SCAN+rVV10": {"on_each_member's_sign": {"agree": 3, "disagree": 0}, "on_each_pair's_order": {"agree": 3, "disagree": 0}, "mean_difference": 0.395, "mean_absolute_difference_as_percent_of_the_mean_size": 39.1, "mean_absolute_difference_in_changes_between_members_as_percent_of_their_mean_size": 11.5}}}]}